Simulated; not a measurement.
{"material": "P-3m1 NiTe₂(0001) on P-4m2 AlGaAs₂(112) [zincblende (110)]", "family": "metals on semiconductors and insulators", "design": {"substrate": "AlGaAs2", "film": "NiTe2", "fit": 1}, "method": "One abrupt interface between two stoichiometric slabs in vacuum, at 0 K, with the film strained to the substrate. Indices are on the axes of each space group's standard setting. Each crystal was relaxed beforehand in r²SCAN+rVV10 in VASP. The learned potential PET-MAD ranked its faces and endings, and with D3 chose the arrangement, and but for magnetic metals and some other magnets set the film's thinning and inner displacements and each slab's far face, which DFT holds as they are. r²SCAN+rVV10 in our DFT code (PAW, 480 eV, dipole correction) relaxed up to 6 Å on each side of the interface, and the same atoms of each slab alone, for up to three pairs of endings. The values are those of the pair with the highest work of separation less the cost of its two cuts, which is the potential's less what the bare slabs gain in DFT. Band edges are those of the unstrained bulk crystals in HSE06, plus any spin–orbit shift from r²SCAN in VASP, lined up by the atoms' potentials in each slab's middle, and followed to the interface along any field there.", "check_against_measurements": {"summary": "The barriers were compared with published measurements on 249 pairs, whatever face was measured and with a pair's two barriers related by its measured gap, and were 0.45 eV off for electrons and 0.53 for holes (root mean square), with the largest misses on wide gaps. Their differences between two substrates under one metal beat predicting none, though for electrons only narrowly without the gaps of over 5 eV, but those between two metals on one substrate didn't: they were 0.44 eV off against 0.38, though 70% of those measured at 0.2 eV or more had the right sign. The works were compared with those of 62 pairs, mostly from liquid drops on ceramics or glass and then raised by 28% (the median by which the solid metals' calculated surface energies exceed their liquids' measured surface tensions), and were 0.76 J/m² too high on average, most of all on nitrides, SiC and diamond, and their differences were worse than predicting none (1.04 against 0.54 J/m²). The dipole is unchecked. Where two metals' barriers were calculated to differ by 0.65 eV or more, the measured difference was typically a third of that, so a ranking of metals is the calculation's, and may not hold in real contacts. The 25 electron barriers that were calculated at 0.6 eV or less, with 1.5 eV or more for holes, were 0.5 eV too low on average. About a fifth of the library was added after this comparison: most of its magnets, ordered alloys and semimetals, every crystal of over 24 atoms, and those with Pr, Nd or a noble gas. Eleven electron barriers with those metals, seven of them Cr's, were then 0.77 eV off, or 0.43 without Cr on BN, which was 2.2 eV too low. Three more were stopped unfinished.", "properties": {"electron barrier": {"bar": "missed, with an error in a change of substrate of 0.63 eV, against a bar of 0.40 and 1.31 for predicting no change", "least_change_taken_as_resolved": "0.65 eV"}, "hole barrier": {"bar": "missed, with an error in a change of substrate of 0.80 eV, against a bar of 0.40 and 1.71 for predicting no change", "least_change_taken_as_resolved": "0.8 eV"}}, "failed": {"a barrier's change between two metals on one substrate": "an error of 0.44 eV, against a bar of 0.40 and 0.38 for predicting no change", "work of separation": "an error in a change of 1.04 J/m², against a bar of 0.45 and 0.54 for predicting no change"}}, "known_limit": "Against measurements of liquid metals on crystals with a gap, this method's works of separation did worse than predicting no change. They are those of ideal, clean faces, and can be many times the measured ones, above all on diamond, SiC and nitrides.", "warnings": ["AlGaAs₂ is a small ordered cell, which stands for a crystal whose mixed atoms are usually disordered. Its gap and band edges may differ from a random one's by a few tenths of an eV.", "Nothing tests how far the two crystals would react in time, or whether this interface could be grown. Other faces, endings or oxygen contents can give very different values."], "substrate": {"formula": "AlGaAs2", "space_group": "P-4m2", "lattice_lengths_A": [3.996, 3.996, 5.672], "face": "(112)", "cells_in_the_ending": 1, "outer_planes_before_relaxing": "AlGaAs₂, AlGaAs₂ at 2.0 Å", "on_the_relaxed_bare_face": "each element's outermost atom lies at a depth of 0.0 Å for As, 0.7 Å for Ga and 0.7 Å for Al", "hse06_gap_eV": 1.75, "r2scan_rvv10_gap_without_spin_orbit_coupling_eV": 1.46, "spin_orbit_coupling_included": true, "bare_ionisation_energy_eV": 5.47, "bare_electron_affinity_eV": 3.72}, "film": {"formula": "NiTe2", "space_group": "P-3m1", "lattice_lengths_A": [3.849, 3.849, 5.288], "face": "(0001)", "cells_in_the_ending": 1, "outer_planes_before_relaxing": "Te, Ni at 1.3 Å, Te at 2.6 Å", "on_the_relaxed_bare_face": "each element's outermost atom lies at a depth of 0.0 Å for Te and 1.4 Å for Ni", "note": "The lattice lengths are the unstrained crystal's, and the bare levels the strained film's.", "bare_work_function_eV": 4.67}, "fit": "11 cells of NiTe₂(0001) on 3 of AlGaAs₂(112), with [5-4-10] along [20-1], in 135.7 Å² and 231 atoms; the film is strained by +1.2% and −5.0% in the plane and +3.4% along its normal", "values": {"electron_barrier_eV": 0.93, "hole_barrier_eV": 0.82, "work_of_separation_J_per_m2": 0.43, "shortest_distance_across_A": 2.71, "interface_dipole_eV": 0.02}, "standard_errors": {}, "definitions": {"electron_barrier_eV": "The substrate's conduction edge less the Fermi level.", "hole_barrier_eV": "The Fermi level less the substrate's valence edge.", "work_of_separation_J_per_m2": "The energy to part the interface into two relaxed slabs, with the film still strained.", "shortest_distance_across_A": "The shortest distance between an atom of the substrate and one of the film.", "interface_dipole_eV": "How far joining raises the film's levels against the substrate's, from where a common vacuum level puts them."}, "search": ["the learned potential PET-MAD, with D3's dispersion, relaxed 32 placings, and has a work of separation of 0.43 J/m² for this one", "AlGaAs₂ ends, before relaxing and in one cell of its face, in AlGaAs₂, AlGaAs₂ at 2.0 Å", "NiTe₂ ends, before relaxing and in one cell of its face, in Te, Ni at 1.3 Å, Te at 2.6 Å", "AlGaAs₂'s indices are on its ordered cell's axes, and its (112) is the (110) face of its parent zincblende"], "other_endings": [], "bonding": "shortest distance across 2.71 Å (Te–Al, the film's atom first); contacts within 1.17 times their covalent radii and 0.7 Å of both atoms' shortest: Te–Al 2.2 per nm² at 2.71–2.86 Å, Te–Ga 2.2 per nm² at 2.72–2.81 Å, Te–As 2.9 per nm² at 2.77–2.88 Å", "structure": {"cell_A": [[5.651, 8.007, 0.0], [-11.302, 8.007, 0.0], [0.0, 0.0, 50.4]], "symbols": "As Ga Al As As Ga Al As As Ga Al As As Ga Al As As Ga Al As As Ga Al As As Ga Al As As Ga Al As As Ga Al As As Ga Al As As Ga Al As As Ga Al As As Ga Al As As Ga Al As As Ga Al As As Ga Al As As Ga Al As As Ga Al As As Ga Al As As Ga Al As As Ga Al As As Ga Al As As Ga Al As As Ga Al As As Ga Al As As Ga Al As As Ga Al As As Ga Al As As Ga Al As As Ga Al As As Ga Al As As Ga Al As As Ga Al As Te Ni Te Te Ni Te Te Ni Te Te Ni Te Te Ni Te Te Ni Te Te Ni Te Te Ni Te Te Ni Te Te Ni Te Te Ni Te Te Ni Te Te Ni Te Te Ni Te Te Ni Te Te Ni Te Te Ni Te Te Ni Te Te Ni Te Te Ni Te Te Ni Te Te Ni Te Te Ni Te Te Ni Te Te Ni Te Te Ni Te Te Ni Te Te Ni Te Te Ni Te Te Ni Te Te Ni Te Te Ni Te Te Ni Te", "substrate_atoms": 132, "positions_from_the_learned_potential_A": [[-1.61, 9.97, 6.97], [-6.07, 11.96, 7.66], [5.23, 7.97, 7.65], [-7.23, 5.96, 6.98], [-9.88, 7.96, 9.22], [-2.81, 9.96, 9.13], [-2.81, 13.97, 9.11], [-4.23, 11.97, 9.23], [-7.1, 5.95, 11.18], [-5.67, 15.96, 11.22], [-5.66, 11.97, 11.23], [-1.43, 9.97, 11.2], [-4.24, 11.96, 13.2], [-2.83, 13.96, 13.21], [-2.83, 9.96, 13.21], [-9.89, 7.96, 13.21], [-1.41, 9.96, 15.21], [-5.65, 11.97, 15.21], [-5.65, 15.97, 15.21], [-7.06, 5.96, 15.21], [-9.89, 7.97, 17.21], [-2.83, 9.97, 17.21], [-2.83, 13.97, 17.21], [-4.24, 11.98, 17.21], [-7.06, 5.97, 19.21], [-5.65, 15.98, 19.21], [-5.65, 11.98, 19.21], [-1.41, 9.98, 19.21], [-4.24, 11.99, 21.21], [-2.83, 13.99, 21.21], [-2.83, 9.99, 21.21], [-9.89, 7.99, 21.22], [-1.36, 9.96, 23.14], [-5.64, 12.02, 23.21], [-5.64, 15.99, 23.22], [-7.05, 5.98, 23.21], [-9.82, 8.01, 25.21], [-2.8, 9.96, 25.07], [-8.4, 6.02, 25.24], [-4.14, 12.02, 25.17], [-6.95, 6.03, 27.22], [-5.45, 8.01, 27.17], [-5.52, 12.02, 27.15], [-1.75, 9.9, 27.22], [-7.26, 9.97, 6.97], [-0.42, 3.95, 7.66], [-0.42, 7.97, 7.65], [4.07, 5.96, 6.98], [1.42, 7.96, 9.22], [-8.46, 9.96, 9.13], [2.84, 5.96, 9.11], [1.42, 3.96, 9.23], [-7.1, 13.96, 11.18], [-0.02, 7.95, 11.22], [-0.01, 3.96, 11.23], [-7.08, 9.97, 11.2], [1.41, 3.95, 13.2], [2.83, 5.95, 13.21], [-8.48, 9.96, 13.21], [1.41, 7.96, 13.21], [-7.06, 9.96, 15.21], [0.0, 3.96, 15.21], [-0.0, 7.96, 15.21], [-7.06, 13.97, 15.21], [1.41, 7.97, 17.21], [-8.48, 9.97, 17.21], [2.83, 5.97, 17.21], [1.41, 3.97, 17.21], [-7.06, 13.98, 19.21], [-0.0, 7.98, 19.21], [0.0, 3.97, 19.21], [-7.06, 9.98, 19.21], [1.41, 3.98, 21.21], [2.83, 5.98, 21.21], [-8.48, 9.99, 21.21], [1.41, 7.99, 21.22], [-7.05, 10.01, 23.21], [0.01, 3.96, 23.22], [0.0, 7.94, 23.21], [4.23, 6.0, 23.24], [1.35, 7.94, 25.27], [-8.44, 10.02, 25.23], [2.81, 5.98, 25.23], [1.42, 3.98, 25.28], [-6.97, 13.98, 27.15], [-0.02, 0.02, 27.11], [-0.21, 4.01, 27.11], [-6.9, 10.0, 27.16], [-1.61, 1.96, 6.97], [-0.42, 11.96, 7.66], [-6.07, 7.97, 7.65], [-1.58, 5.96, 6.98], [-4.23, 7.96, 9.22], [2.84, 9.96, 9.13], [-2.81, 5.96, 9.11], [-4.23, 3.96, 9.23], [-1.45, 5.95, 11.18], [-5.67, 7.95, 11.22], [-0.01, 11.97, 11.23], [-1.43, 1.96, 11.2], [-4.24, 3.95, 13.2], [-2.83, 5.95, 13.21], [2.83, 9.96, 13.21], [-4.24, 7.96, 13.21], [-1.41, 1.96, 15.21], [0.0, 11.97, 15.21], [-5.65, 7.96, 15.21], [-1.41, 5.96, 15.21], [-4.24, 7.97, 17.21], [2.83, 9.97, 17.21], [-2.83, 5.97, 17.21], [-4.24, 3.97, 17.21], [-1.41, 5.97, 19.21], [-5.65, 7.98, 19.21], [0.0, 11.98, 19.21], [-1.41, 1.97, 19.21], [-4.24, 3.98, 21.21], [-2.83, 5.98, 21.21], [2.83, 9.99, 21.21], [-4.24, 7.99, 21.22], [-1.42, 1.96, 23.23], [0.01, 11.98, 23.22], [-5.68, 7.99, 23.17], [-1.42, 5.95, 23.21], [-4.2, 7.97, 25.1], [2.75, 9.94, 25.19], [-2.89, 5.92, 25.16], [-4.3, 3.93, 25.28], [-1.68, 5.91, 27.23], [-0.36, 7.94, 27.04], [-0.26, 11.83, 27.16], [-1.49, 1.95, 27.18], [-0.3, 2.3, 43.43], [-1.71, 3.97, 42.05], [-2.61, 2.0, 40.73], [-0.49, 2.16, 37.94], [-1.89, 3.84, 36.59], [2.88, 9.89, 35.25], [-0.69, 2.04, 32.44], [-2.06, 3.73, 31.0], [2.72, 9.77, 29.59], [-5.44, 14.67, 43.43], [4.45, 8.34, 42.05], [3.56, 6.37, 40.73], [-5.62, 14.54, 37.94], [4.28, 8.21, 36.59], [3.39, 6.25, 35.25], [-5.82, 14.44, 32.45], [4.13, 8.1, 30.98], [3.22, 6.09, 29.69], [2.78, 4.48, 43.43], [1.37, 6.15, 42.05], [0.47, 4.18, 40.73], [2.6, 4.35, 37.94], [1.2, 6.03, 36.59], [0.31, 4.07, 35.25], [2.47, 4.23, 32.4], [1.01, 5.92, 31.14], [0.21, 3.96, 29.78], [-1.84, 13.21, 43.43], [-8.91, 6.88, 42.05], [-4.15, 12.92, 40.73], [-2.03, 13.08, 37.94], [-9.08, 6.75, 36.59], [-4.31, 12.8, 35.25], [-2.24, 12.95, 32.55], [-3.64, 14.57, 31.13], [-4.45, 12.53, 29.6], [-4.93, 11.03, 43.43], [-6.34, 12.7, 42.05], [-7.23, 10.73, 40.73], [-5.11, 10.9, 37.94], [-6.51, 12.58, 36.59], [-7.39, 10.62, 35.25], [-5.23, 10.82, 32.43], [-6.63, 12.46, 31.02], [-7.59, 10.44, 29.8], [-8.01, 8.85, 43.43], [-9.42, 10.52, 42.05], [-10.31, 8.55, 40.73], [-8.19, 8.71, 37.94], [-9.59, 10.39, 36.59], [-10.48, 8.43, 35.25], [-8.36, 8.59, 32.47], [1.52, 2.23, 31.08], [-10.59, 8.23, 29.72], [-3.9, 3.75, 43.43], [-5.31, 5.43, 42.05], [-0.55, 11.46, 40.73], [-4.08, 3.62, 37.94], [-5.48, 5.3, 36.59], [-0.72, 11.34, 35.25], [-4.17, 3.52, 32.44], [-5.63, 5.2, 31.26], [-0.76, 11.29, 29.89], [-1.33, 9.57, 43.43], [-2.74, 11.25, 42.05], [-3.64, 9.28, 40.73], [-1.51, 9.44, 37.94], [-2.91, 11.12, 36.59], [-3.8, 9.16, 35.25], [-1.77, 9.31, 32.46], [-3.06, 10.98, 31.06], [-4.1, 8.91, 29.52], [-4.41, 7.39, 43.43], [-5.82, 9.06, 42.05], [-6.72, 7.09, 40.73], [-4.6, 7.26, 37.94], [-6.0, 8.94, 36.59], [-6.88, 6.98, 35.25], [-4.72, 7.21, 32.45], [-6.14, 8.83, 31.12], [-7.11, 6.8, 29.95], [2.27, 8.12, 43.43], [0.86, 9.79, 42.05], [-0.04, 7.82, 40.73], [2.08, 7.99, 37.94], [0.68, 9.66, 36.59], [-0.2, 7.7, 35.25], [1.97, 7.88, 32.39], [0.53, 9.58, 31.21], [-0.28, 7.66, 29.84], [-0.82, 5.94, 43.43], [-2.23, 7.61, 42.05], [-3.12, 5.64, 40.73], [-1.0, 5.8, 37.94], [-2.4, 7.48, 36.59], [-3.28, 5.52, 35.25], [-1.23, 5.7, 32.45], [-2.59, 7.36, 31.0], [-3.51, 5.4, 29.67]], "relaxed_positions_A": [[-1.61, 9.97, 6.97], [-6.07, 11.96, 7.66], [5.23, 7.97, 7.65], [-7.23, 5.96, 6.98], [-9.88, 7.96, 9.22], [-2.81, 9.96, 9.13], [-2.81, 13.97, 9.11], [-4.23, 11.97, 9.23], [-7.1, 5.95, 11.18], [-5.67, 15.96, 11.22], [-5.66, 11.97, 11.23], [-1.43, 9.97, 11.2], [-4.24, 11.96, 13.2], [-2.83, 13.96, 13.21], [-2.83, 9.96, 13.21], [-9.89, 7.96, 13.21], [-1.41, 9.96, 15.21], [-5.65, 11.97, 15.21], [-5.65, 15.97, 15.21], [-7.06, 5.96, 15.21], [-9.89, 7.97, 17.21], [-2.83, 9.97, 17.21], [-2.83, 13.97, 17.21], [-4.24, 11.98, 17.21], [-7.06, 5.97, 19.21], [-5.65, 15.98, 19.21], [-5.65, 11.98, 19.21], [-1.41, 9.98, 19.21], [-4.24, 11.99, 21.21], [-2.83, 13.99, 21.21], [-2.83, 9.99, 21.21], [-9.89, 7.99, 21.22], [-1.37, 9.96, 23.14], [-5.64, 12.02, 23.22], [-5.64, 15.99, 23.24], [-7.06, 5.98, 23.2], [-9.82, 8.0, 25.23], [-2.81, 9.95, 25.08], [-8.4, 6.0, 25.25], [-4.15, 12.0, 25.17], [-6.94, 6.02, 27.23], [-5.43, 7.99, 27.19], [-5.52, 12.01, 27.17], [-1.72, 9.9, 27.21], [-7.26, 9.97, 6.97], [-0.42, 3.95, 7.66], [-0.42, 7.97, 7.65], [4.07, 5.96, 6.98], [1.42, 7.96, 9.22], [-8.46, 9.96, 9.13], [2.84, 5.96, 9.11], [1.42, 3.96, 9.23], [-7.1, 13.96, 11.18], [-0.02, 7.95, 11.22], [-0.01, 3.96, 11.23], [-7.08, 9.97, 11.2], [1.41, 3.95, 13.2], [2.83, 5.95, 13.21], [-8.48, 9.96, 13.21], [1.41, 7.96, 13.21], [-7.06, 9.96, 15.21], [0.0, 3.96, 15.21], [0.0, 7.96, 15.21], [-7.06, 13.97, 15.21], [1.41, 7.97, 17.21], [-8.48, 9.97, 17.21], [2.83, 5.97, 17.21], [1.41, 3.97, 17.21], [-7.06, 13.98, 19.21], [0.0, 7.98, 19.21], [0.0, 3.97, 19.21], [-7.06, 9.98, 19.21], [1.41, 3.98, 21.21], [2.83, 5.98, 21.21], [-8.48, 9.99, 21.21], [1.41, 7.99, 21.22], [-7.06, 10.01, 23.22], [0.01, 3.96, 23.23], [0.0, 7.94, 23.22], [4.22, 6.0, 23.23], [1.36, 7.94, 25.28], [-8.45, 10.01, 25.24], [2.81, 5.98, 25.24], [1.41, 3.97, 25.28], [-6.97, 13.98, 27.15], [-0.03, 0.03, 27.13], [-0.21, 4.0, 27.12], [-6.9, 9.99, 27.16], [-1.61, 1.96, 6.97], [-0.42, 11.96, 7.66], [-6.07, 7.97, 7.65], [-1.58, 5.96, 6.98], [-4.23, 7.96, 9.22], [2.84, 9.96, 9.13], [-2.81, 5.96, 9.11], [-4.23, 3.96, 9.23], [-1.45, 5.95, 11.18], [-5.67, 7.95, 11.22], [-0.01, 11.97, 11.23], [-1.43, 1.96, 11.2], [-4.24, 3.95, 13.2], [-2.83, 5.95, 13.21], [2.83, 9.96, 13.21], [-4.24, 7.96, 13.21], [-1.41, 1.96, 15.21], [0.0, 11.97, 15.21], [-5.65, 7.96, 15.21], [-1.41, 5.96, 15.21], [-4.24, 7.97, 17.21], [2.83, 9.97, 17.21], [-2.83, 5.97, 17.21], [-4.24, 3.97, 17.21], [-1.41, 5.97, 19.21], [-5.65, 7.98, 19.21], [0.0, 11.98, 19.21], [-1.41, 1.97, 19.21], [-4.24, 3.98, 21.21], [-2.83, 5.98, 21.21], [2.83, 9.99, 21.21], [-4.24, 7.99, 21.22], [-1.42, 1.96, 23.23], [-0.0, 11.97, 23.22], [-5.69, 7.99, 23.18], [-1.42, 5.95, 23.2], [-4.21, 7.96, 25.1], [2.76, 9.95, 25.2], [-2.88, 5.92, 25.16], [-4.31, 3.93, 25.27], [-1.67, 5.91, 27.23], [-0.34, 7.93, 27.06], [-0.25, 11.83, 27.16], [-1.5, 1.95, 27.19], [-0.26, 2.24, 43.38], [-1.67, 3.91, 42.01], [-2.57, 1.94, 40.68], [-0.45, 2.1, 37.9], [-1.84, 3.78, 36.55], [2.92, 9.83, 35.2], [-0.68, 2.06, 32.48], [-2.05, 3.74, 31.05], [2.72, 9.77, 29.68], [-5.4, 14.61, 43.38], [4.49, 8.28, 42.01], [3.6, 6.31, 40.68], [-5.58, 14.48, 37.9], [4.32, 8.15, 36.55], [3.44, 6.19, 35.2], [-5.81, 14.44, 32.46], [4.14, 8.11, 31.03], [3.23, 6.1, 29.71], [2.82, 4.42, 43.38], [1.41, 6.09, 42.01], [0.52, 4.12, 40.68], [2.64, 4.29, 37.9], [1.24, 5.97, 36.55], [0.35, 4.01, 35.2], [2.47, 4.24, 32.41], [1.01, 5.91, 31.15], [0.19, 3.96, 29.8], [-1.8, 13.15, 43.38], [-8.86, 6.82, 42.01], [-4.11, 12.86, 40.68], [-1.99, 13.02, 37.9], [-9.04, 6.69, 36.55], [-4.27, 12.74, 35.2], [-2.22, 12.99, 32.59], [-3.63, 14.59, 31.17], [-4.45, 12.54, 29.63], [-4.88, 10.97, 43.38], [-6.29, 12.64, 42.01], [-7.19, 10.67, 40.68], [-5.07, 10.84, 37.9], [-6.47, 12.52, 36.55], [-7.35, 10.56, 35.2], [-5.22, 10.83, 32.42], [-6.62, 12.48, 31.04], [-7.6, 10.47, 29.79], [-7.97, 8.79, 43.38], [-9.38, 10.46, 42.01], [-10.27, 8.49, 40.68], [-8.15, 8.65, 37.9], [-9.55, 10.33, 36.55], [-10.43, 8.37, 35.2], [-8.34, 8.63, 32.49], [1.52, 2.24, 31.11], [-10.6, 8.24, 29.75], [-3.86, 3.69, 43.38], [-5.27, 5.37, 42.01], [-0.51, 11.4, 40.68], [-4.04, 3.56, 37.9], [-5.44, 5.24, 36.55], [-0.67, 11.28, 35.2], [-4.2, 3.52, 32.44], [-5.65, 5.21, 31.26], [-0.78, 11.27, 29.91], [-1.29, 9.52, 43.38], [-2.7, 11.19, 42.01], [-3.59, 9.22, 40.68], [-1.47, 9.38, 37.9], [-2.87, 11.06, 36.55], [-3.76, 9.1, 35.2], [-1.77, 9.33, 32.48], [-3.04, 11.03, 31.12], [-4.1, 8.89, 29.5], [-4.37, 7.33, 43.38], [-5.78, 9.0, 42.01], [-6.68, 7.03, 40.68], [-4.56, 7.2, 37.9], [-5.95, 8.88, 36.55], [-6.84, 6.92, 35.2], [-4.73, 7.21, 32.42], [-6.14, 8.85, 31.11], [-7.12, 6.81, 29.96], [2.31, 8.06, 43.38], [0.9, 9.73, 42.01], [0.0, 7.76, 40.68], [2.12, 7.93, 37.9], [0.72, 9.6, 36.55], [-0.16, 7.64, 35.2], [1.96, 7.88, 32.39], [0.52, 9.57, 31.23], [-0.29, 7.65, 29.85], [-0.77, 5.88, 43.38], [-2.18, 7.55, 42.01], [-3.08, 5.58, 40.68], [-0.96, 5.74, 37.9], [-2.36, 7.42, 36.55], [-3.24, 5.46, 35.2], [-1.22, 5.71, 32.49], [-2.59, 7.37, 31.02], [-3.51, 5.38, 29.73]], "largest_force_eV_per_A": 0.019}, "run_times": ["structure search with the learned potential PET-MAD and D3 (231 atoms): 350 s on 16 vCPUs (Intel Xeon).", "r²SCAN+rVV10 potentials and edges of a bulk crystal in our DFT code (4 atoms): 7 s on 16 vCPUs (Intel Xeon).", "HSE06 band edges of a bulk crystal in our DFT code (4 atoms): 9 s on 16 vCPUs (AMD EPYC).", "r²SCAN+rVV10 relaxation of a slab in our DFT code, 3 runs (99 to 231 atoms): 329 to 1,452 s each on 16 vCPUs (Intel Xeon).", "r²SCAN+rVV10 single point of a slab in our DFT code (231 atoms): 386 s on 60 vCPUs (Intel Xeon).", "r²SCAN+rVV10 single point of a slab in our DFT code, 2 runs (99 to 132 atoms): 158 to 308 s each on 16 vCPUs (Intel Xeon).", "r²SCAN+rVV10 single point of a slab in our DFT code, with no result as it stopped with an error, 2 runs: 445 to 559 s each on 16 vCPUs (Intel Xeon)."]}